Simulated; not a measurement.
{"series": "Local modes of N_O in bixbyite Sc₂O₃, by charge", "what_changes": "the charge", "about": "These values are gathered from the members' own records, and the series may have further members that aren't given here. A pair of members is compared in the methods that have both. The methods disagree on it if two put it in opposite orders, each by more than any stated margin, and it's otherwise too close to tell if one is within that margin. Signs are counted likewise. A percentage is null where the mean size is within the margin. Agreement between methods doesn't show that they're right.", "quantities": [{"quantity": "the harmonic wavenumber of the highest local vibrational mode of the defect's light atoms and their neighbours, in cm⁻¹", "methods_and_checks": ["Plane-wave PAW DFT in VASP, by finite displacements, in cells of 64 to 224 sites. Each method relaxes the defect itself, on one fixed lattice. A mode counts as local only outside the host's phonon bands, so a defect with none may still vibrate faster than one whose mode lies in a gap between them. Another method's value is for the mode that is highest in r²SCAN, though it may not be that method's own highest. It's r²SCAN's value times their ratio, which may be from a smaller cell or fewer k-points. A small v is a vacancy. For modes of heavier atoms, r²SCAN passed a check against 45 measured lines in semiconductors, with none in an oxide. It found no mode for one. Its harmonic values of the rest were 2.0% off on average and 9% at worst, and its changes between defects in one host were 8% off, with the right sign in 269 of the 270 that were over 3%. HSE06 was about 2% off, and PBEsol and RPBE 3 to 4% too low."], "members": [{"member": "-1", "note": "In r²SCAN it lies 5% above the host's phonon bands, but so near them that the longest longitudinal optical waves, which the cell lacks, may reach it. The light atom with the largest share is N (59%), which is nearest to Sc at 2.04 Å and Sc at 2.06 Å.", "r²SCAN": 739.0, "HSE06": 746.0, "PBEsol": 715.0, "RPBE": 730.0}, {"member": "+2", "note": "In r²SCAN it lies 48% above the host's phonon bands. The light atom with the largest share is N (55%), which is nearest to O at 1.38 Å and Sc at 2.11 Å.", "r²SCAN": 1038.0, "HSE06": 1120.0, "PBEsol": 1059.0, "RPBE": 1027.0}, {"member": "+4", "note": "In r²SCAN it lies 56% above the host's phonon bands. The light atom with the largest share is N (59%), which is nearest to O at 1.36 Å and O at 1.37 Å.", "r²SCAN": 1097.0, "HSE06": 1172.0, "PBEsol": 1083.0, "RPBE": 1065.0}], "agreement": {"margin": 10.0, "all methods": {"on_each_member's_sign": {"agree": 3, "disagree": 0}, "on_each_pair's_order": {"agree": 3, "disagree": 0}}, "HSE06 against r²SCAN": {"on_each_member's_sign": {"agree": 3, "disagree": 0}, "on_each_pair's_order": {"agree": 3, "disagree": 0}, "mean_difference": 54.7, "mean_absolute_difference_as_percent_of_the_mean_size": 5.7, "mean_absolute_difference_in_changes_between_members_as_percent_of_their_mean_size": 20.9}, "PBEsol against r²SCAN": {"on_each_member's_sign": {"agree": 3, "disagree": 0}, "on_each_pair's_order": {"agree": 3, "disagree": 0}, "mean_difference": -5.67, "mean_absolute_difference_as_percent_of_the_mean_size": 2.1, "mean_absolute_difference_in_changes_between_members_as_percent_of_their_mean_size": 12.6}, "RPBE against r²SCAN": {"on_each_member's_sign": {"agree": 3, "disagree": 0}, "on_each_pair's_order": {"agree": 3, "disagree": 0}, "mean_difference": -17.3, "mean_absolute_difference_as_percent_of_the_mean_size": 1.8, "mean_absolute_difference_in_changes_between_members_as_percent_of_their_mean_size": 6.4}}}]}